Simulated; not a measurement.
{"formula": "Ba9SrTi10O30", "space_group": "P4", "property": "relaxed structure and ground state", "method": {"name": "LDA", "program": "dft", "in_general": "The crystal is relaxed with density functional theory in a plane-wave PAW code, using LDA, the local density approximation, with spin. DFT starts from a learned potential's guess (PET-MAD or PET-OMat) where that lies near the starting structure, and from the starting structure too where the guess goes far. A few collinear magnetic orders are tried wherever a moment survives, and the relaxation keeps the starting symmetry unless such an order lowers it. All this is at 0 K, for perfectly ordered crystals, without zero-point energy, spin–orbit coupling, a Hubbard U or long-range dispersion forces.", "caveats": ["Its PAW files were made for PBE, and in tests two programs' LDA formation energies typically differed by 0.01 eV per atom, and by 0.02 in oxides.", "The real crystal has Ba and Sr at random. This is an ordered model of it, in a supercell of ten formula units."]}, "values": {"volume_Å3_per_atom": 12.17, "density_g_per_cm3": 6.23, "formation_energy_eV_per_atom": -3.509, "band_gap_eV": 1.85, "magnetic_order": "none"}, "structure": {"cell": {"a": 8.764, "c": 7.923}, "sites": [["Ba", "1a", 0, 0, 0], ["Ba", "4d", 0.1995, 0.4006, -0.0002], ["Ba", "4d", 0.1997, 0.4003, 0.5002], ["Sr", "1a", 0, 0, 0.4954], ["Ti", "1b", 0.5, 0.5, 0.2445], ["Ti", "1b", 0.5, 0.5, 0.7442], ["Ti", "4d", 0.0997, 0.7013, 0.2453], ["Ti", "4d", 0.0994, 0.7018, 0.7429], ["O", "1b", 0.5, 0.5, 0.0095], ["O", "1b", 0.5, 0.5, 0.5095], ["O", "2c", 0, 0.5, 0.2577], ["O", "2c", 0, 0.5, 0.7552], ["O", "4d", 0.0986, 0.1976, 0.2602], ["O", "4d", 0.0991, 0.1985, 0.7548], ["O", "4d", 0.0995, 0.7013, 0.0102], ["O", "4d", 0.099, 0.7041, 0.5091], ["O", "4d", 0.3002, 0.6011, 0.2569], ["O", "4d", 0.3, 0.601, 0.7563]], "relaxed_in": "LDA", "starting_structure": "a guess, made by putting Sr on some of the Ba sites of a supercell of BaTiO3", "before_relaxation": {"space_group": "P4", "cell": {"a": 8.901, "c": 8.027}, "sites": [["Ba", "1a", 0, 0, 0], ["Ba", "4d", 0.2, 0.4, 0], ["Ba", "4d", 0.2, 0.4, 0.5], ["Sr", "1a", 0, 0, 0.5], ["Ti", "1b", 0.5, 0.5, 0.239], ["Ti", "1b", 0.5, 0.5, 0.739], ["Ti", "4d", 0.1, 0.7, 0.239], ["Ti", "4d", 0.1, 0.7, 0.739], ["O", "1b", 0.5, 0.5, 0.0105], ["O", "1b", 0.5, 0.5, 0.5105], ["O", "2c", 0, 0.5, 0.256], ["O", "2c", 0, 0.5, 0.756], ["O", "4d", 0.1, 0.2, 0.256], ["O", "4d", 0.1, 0.2, 0.756], ["O", "4d", 0.1, 0.7, 0.0105], ["O", "4d", 0.1, 0.7, 0.5105], ["O", "4d", 0.3, 0.6, 0.256], ["O", "4d", 0.3, 0.6, 0.756]]}}, "notes_on_the_results": {"notes": ["Relaxed Ba₉SrTi₁₀O₃₀: space group P4, 50 atoms in the primitive cell, 12.17 Å³ per atom, 6.23 g/cm³", "Neighbours: Ba1, Ba2 and Ba3 have 12 O at 2.74 to 2.86 Å [BaO₁₂ cuboctahedron]. Sr has 12 O (4 at 2.69, 4 at 2.74 and 4 at 2.83 Å) [SrO₁₂ cuboctahedron]. Ti1, Ti2, Ti3 and Ti4 have 6 O at 1.85 to 2.12 Å [TiO₆ octahedron, uneven bonds, angles 86 to 93°]. O1, O2 and O7 have 2 Ti (1 at 1.86 and 1 at 2.10 to 2.12 Å) (180° apart) and 4 Ba at 2.76 to 2.78 Å. O3, O4, O9 and O10 have 2 Ti at 1.96 to 1.97 Å (174° apart) and 4 Ba at 2.74 to 2.83 Å. O5 and O6 have 2 Ti at 1.95 to 1.96 Å (173 to 174° apart), 1 Sr at 2.69 to 2.83 Å and 3 Ba at 2.75 to 2.86 Å. O8 has 2 Ti at 1.85 and 2.09 Å (179° apart), 1 Sr at 2.74 Å and 3 Ba (2 at 2.77 and 1 at 2.81 Å). The shortest Ba–Ti distance is 3.37 Å, Sr–Ti 3.38 Å, Ti–Ti 3.90 Å, Ba–Ba 3.91 Å and Ba–Sr 3.92 Å.", "Formation energy: −3.509 eV per atom, from bcc Ba (space group Im-3m), fcc Sr (space group Fm-3m), ω-Ti (space group P6/mmm; LDA puts this form 24 meV per atom lower than hcp Ti) and O₂ molecules.", "Magnetism: no moments survive from a start with parallel spins.", "Band gap (LDA): 1.85 eV. Whether it is direct is left open, since the calculated cell is nearly 10 copies of a smaller one, whose bands it folds together."]}, "run_times": {"this_calculation": ["The learned potential PET-MAD, first guess at the structure, which DFT may not use (50 atoms): 13 s on 4 vCPUs (AMD EPYC).", "LDA single point (50 atoms, 3×3×3 k-mesh, spin-polarised): 24 s on 16 vCPUs (AMD EPYC).", "LDA relaxation, 3 runs (50 atoms): from 51 s (3×3×3 k-mesh, 4 steps) to 63 s (3×3×3 k-mesh, 8 steps) on 16 vCPUs (AMD EPYC), summing to 2.8 min.", "LDA single point with band energies, 6 runs (50 atoms, 3×3×3 k-mesh): from 19 s (bands at 12 k-points) to 61 s (bands at 31 k-points) on 16 vCPUs (AMD EPYC), summing to 3.5 min.", "Together these used 1.8 vCPU-hours."]}}